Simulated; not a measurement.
{"property": "segregation of a dopant, solute or vacancy to a planar fault", "host": "InN", "host_structure": "wurtzite", "fault": "I1 stacking fault on (0 0 0 1)", "guest": "interstitial Cu, at a charge of +1", "series": ["Interstitials at the I1 stacking fault on (0 0 0 1) in wurtzite InN"], "definition": "A segregation energy is that of the cell with the guest at a site, less that with it at the reference, 10.9 Å from the fault's middle. A negative one means that the fault binds the guest. The cell has a uniform background of opposite charge, and no free carriers. The record is for this charge alone, which needn't be the stable one. The fault is polar: in r²SCAN an electron's potential energy steps by −0.099 eV across it, as the height rises towards the cation face. So a positive guest lies 0.099 eV higher anywhere above the fault, until free carriers screen the step. Its energies are shifted to count from the crystal on the other side, with the repeated cell's own field taken out. Every method takes r²SCAN's step, so they agree more than they otherwise would.", "method": "r²SCAN, with plane waves and PAW, in a fixed periodic cell of 216 sites, in which the faults lie 26 Å apart and the guest 12.3 Å from its images. The learned potential PET-MAD, which knows no charge, relaxed 30 starts, in the empty spheres and bonds near the fault and far from it. r²SCAN relaxed every atom from 19 starts, among them the potential's lowest forms, shaken and without symmetry. The plane waves faded out smoothly about a cutoff of 510 eV, with Gaussian smearing of 0.01 eV, and energies are taken to zero width. The k-mesh was 2×2×1, shifted off Γ. The DFT code's search for lower electronic states ran on each final structure, and included magnetic ones. HSE06 and PBEsol repeated the main sites as single points on r²SCAN's structures, at 480 and 480 eV. The structures were scaled by 0.998 for PBEsol, which brings the pure host to that functional's own volume. There is no spin–orbit coupling, and no vibration or temperature. Neighbours are listed out to 2.64 Å, or to 1.22 times the nearest one's distance if that is more.", "known_errors": "No segregation energy has been checked against a measurement. Wider or longer cells moved ten guests' energies by 0.003 eV (3%) on average, and at most by 0.019. A search with about three times the starts, and harder shakes, changed one of 32 cases drawn at random by over 0.01 eV: an interstitial H, by 0.08. None of those guests had a lone pair.", "segregation_energy_on_the_lowest_site_found_in_the_fault's_own_layers_eV": {"r2SCAN": -0.107, "HSE06": -0.16, "PBEsol": -0.089}, "agreement": "The methods agree on the sign. They span 0.071, or 60% of their mean size.", "sites": [{"height_ang": 0.31, "segregation_energy_eV": {"r2SCAN": -0.107, "HSE06": -0.16, "PBEsol": -0.089}, "r2SCAN": {"neighbours_ang": "1 N at 2.097, 2 N at 2.162, 1 N at 2.167, 3 In at 2.623", "bader_charge_e": 0.42, "gap_on_a_mesh_that_misses_the_band_edges_eV": 1.0}}, {"height_ang": -2.26, "segregation_energy_eV": {"r2SCAN": -0.007}, "r2SCAN": {"neighbours_ang": "3 N at 2.064, 3 In at 2.549", "bader_charge_e": 0.41, "gap_on_a_mesh_that_misses_the_band_edges_eV": 1.0}}, {"height_ang": 3.46, "segregation_energy_eV": {"r2SCAN": 0.1}, "r2SCAN": {"neighbours_ang": "3 N at 2.066, 3 In at 2.553", "bader_charge_e": 0.41, "gap_on_a_mesh_that_misses_the_band_edges_eV": 0.98}}, {"height_ang": -5.13, "segregation_energy_eV": {"r2SCAN": -0.003}, "r2SCAN": {"neighbours_ang": "3 N at 2.066, 3 In at 2.553", "bader_charge_e": 0.41, "gap_on_a_mesh_that_misses_the_band_edges_eV": 1.01}}, {"height_ang": -10.86, "role": "the reference", "stands_at_eV": 0.0, "r2SCAN": {"neighbours_ang": "3 N at 2.066, 3 In at 2.553", "bader_charge_e": 0.41, "gap_on_a_mesh_that_misses_the_band_edges_eV": 1.04}}, {"height_ang": -11.62, "segregation_energy_eV": {"r2SCAN": 0.392}, "r2SCAN": {"neighbours_ang": "1 N at 1.820, 1 N at 1.890, 1 In at 2.354, 1 In at 2.513", "bader_charge_e": 0.4, "gap_on_a_mesh_that_misses_the_band_edges_eV": 1.04}}, {"height_ang": 12.05, "segregation_energy_eV": {"r2SCAN": 0.099}, "r2SCAN": {"neighbours_ang": "3 N at 2.066, 3 In at 2.552", "bader_charge_e": 0.41, "gap_on_a_mesh_that_misses_the_band_edges_eV": 1.02}}], "clean_fault_r2SCAN": {"energy_mJ_per_m2": 40.8, "expansion_along_the_normal_ang": 0.02, "volume_for_each_site_ang3": 15.6}, "perfect_crystal_r2SCAN": {"space_group": "P6_3mc (186)", "unstrained_cell_to_which_the_indices_refer": {"a_ang": 3.548, "b_ang": 3.548, "c_ang": 5.722, "alpha": 90.0, "beta": 90.0, "gamma": 120.0}, "bulk_modulus_at_fixed_shape_and_sites_GPa": 140, "unstrained_gap_eV": 0.08}, "structures_r2SCAN": {"about": "The atoms are those nearest the guest, in Å from it, with z along the fault's normal.", "cell_ang": [[10.643, -6.145, 0.0], [0.0, 12.289, 0.0], [-1.774, 1.024, 25.769]], "at_a_height_of_0.31_ang": ["Cu 0.000 0.000 0.000", "N 0.003 0.003 -2.097", "N 0.003 -2.022 0.763", "N -1.751 1.015 0.762", "N 1.756 1.015 0.762", "In 0.003 -2.154 -1.495", "In -1.864 1.080 -1.495", "In 1.869 1.080 -1.495", "In -1.860 -1.073 1.547", "In 1.865 -1.073 1.547", "In 0.003 2.153 1.547"], "at_the_reference": ["Cu 0.000 0.000 0.000", "N 0.001 2.010 0.481", "N -1.740 -1.005 0.481", "N 1.741 -1.005 0.481", "In -1.907 1.102 1.289", "In 1.909 1.101 1.289", "In 0.001 -2.203 1.289", "In -1.801 -1.040 -1.761", "In 0.000 2.081 -1.760", "In 1.802 -1.040 -1.760", "N 0.000 -2.060 -2.402", "N -1.784 1.030 -2.402", "N 1.785 1.030 -2.402", "N -1.790 1.034 3.411", "N 1.793 1.034 3.411", "N 0.001 -2.069 3.411"]}, "run_times": ["r²SCAN relaxation of the perfect crystal, in the DFT code (4 atoms): 14 s on 8 vCPUs (AMD EPYC).", "r²SCAN relaxation of a fault, with single points of it and of the perfect crystal, in the DFT code, 2 runs (18 to 34 atoms): 140 to 239 s each on 16 vCPUs (AMD EPYC, Intel Xeon).", "a search of a guest's sites and forms on the learned potential PET-MAD (216 atoms): 190 s on 16 vCPUs (Intel Xeon).", "r²SCAN runs of the wide cell without a guest, in the DFT code, 2 runs (216 atoms): 44 to 761 s each on 16 vCPUs (AMD EPYC, Intel Xeon).", "r²SCAN relaxation and single point of a guest at one site, in the DFT code, 19 runs (217 atoms): 615 to 2,941 s each on 16 vCPUs (AMD EPYC, Intel Xeon).", "HSE06 single points on r²SCAN's structures, in the DFT code (217 atoms): 1,725 s on 32 vCPUs (AMD EPYC).", "PBEsol search for the perfect crystal's volume, in the DFT code (4 atoms): 5 s on 8 vCPUs (AMD EPYC).", "PBEsol single points on r²SCAN's structures, in the DFT code, 2 runs (217 atoms): 460 to 919 s each on 16 vCPUs (Intel Xeon)."]}